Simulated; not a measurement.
{"material": "R-3m RbPrSe₂(0001) on P-3m1 TiS₂(0001)", "family": "junctions of semiconductors and insulators", "design": {"substrate": "TiS2", "film": "RbPrSe2", "fit": 1}, "method": "One abrupt interface between two stoichiometric slabs in vacuum, at 0 K, with the film strained to the substrate. Indices are on the axes of each space group's standard setting. Each crystal was relaxed beforehand in r²SCAN+rVV10 in VASP. The learned potential PET-MAD ranked its faces and endings, and with D3 chose the arrangement, and but for magnetic metals and some other magnets set the film's thinning and inner displacements and each slab's far face, which DFT holds as they are. r²SCAN+rVV10 in our DFT code (PAW, 480 eV, dipole correction) relaxed up to 6 Å on each side of the interface, and the same atoms of each slab alone, for up to three pairs of endings. The values are those of the pair with the highest work of separation less the cost of its two cuts, which is the potential's less what the bare slabs gain in DFT. Band edges are those of the unstrained bulk crystals in HSE06, plus any spin–orbit shift from r²SCAN in VASP, lined up by the atoms' potentials in each slab's middle, and followed to the interface along any field there.", "check_against_measurements": {"summary": "The valence offsets were compared with published measurements on 103 pairs, whatever face was measured, and the conduction offsets on 40, many of them derived from measured gaps. They were 0.91 and 0.93 eV off (root mean square). Half of the valence offsets were within 0.38 eV, but 19 missed by over 1 eV, and the worst by 3.9 eV. Sorted afterwards, those with a face that is said to be made neutral by a partly filled plane, or with a warning of a field, did no better than predicting no change, and those with a gap of over 6 eV were about 1.2 eV off. The work and the dipole are unchecked. About a fifth of the library was added after this comparison: most of its magnets, ordered alloys and semimetals, every crystal of over 24 atoms, and those with Pr, Nd or a noble gas.", "properties": {"valence offset": {"bar": "missed, with a mean error in a change of 0.92 eV, against a bar of 0.35 and 1.76 for predicting no change", "least_change_taken_as_resolved": "0.95 eV"}, "conduction offset": {"bar": "missed, with a mean error in a change of 0.70 eV, against a bar of 0.35 and 1.42 for predicting no change", "least_change_taken_as_resolved": "0.95 eV"}}}, "warnings": ["The 4f electrons of Pr are held in the core, as for a trivalent atom, by pslibrary's PAW files with an added f projector that was set by agreement with VASP.", "In real RbPrSe₂, 4f levels can lie inside this gap, which may then be narrower, and neither code has them.", "Nothing tests how far the two crystals would react in time, or whether this interface could be grown. Other faces, endings or oxygen contents can give very different values."], "caution": "Some of these results are doubtful; see the notes after them.", "substrate": {"formula": "TiS2", "space_group": "P-3m1", "lattice_lengths_A": [3.412, 3.412, 5.724], "face": "(0001)", "cells_in_the_ending": 1, "outer_planes_before_relaxing": "S, Ti at 1.4 Å, S at 2.8 Å", "on_the_relaxed_bare_face": "each element's outermost atom lies at a depth of 0.0 Å for S and 1.4 Å for Ti", "hse06_gap_eV": 0.61, "r2scan_rvv10_gap_without_spin_orbit_coupling_eV": 0.12, "spin_orbit_coupling_included": false, "bare_ionisation_energy_eV": 6.28, "bare_electron_affinity_eV": 5.67}, "film": {"formula": "RbPrSe2", "space_group": "R-3m", "lattice_lengths_A": [4.378, 4.378, 23.768], "face": "(0001)", "cells_in_the_ending": 2, "outer_planes_before_relaxing": "Rb, Se₂ at 2.3 Å", "on_the_relaxed_bare_face": "each element's outermost atom lies at a depth of 0.0 Å for Rb, 1.9 Å for Se and 3.5 Å for Pr", "note": "The lattice lengths are the unstrained crystal's, and the bare levels the strained film's.", "hse06_gap_eV": 2.51, "r2scan_rvv10_gap_without_spin_orbit_coupling_eV": 2.19, "spin_orbit_coupling_included": true, "bare_ionisation_energy_eV": 2.58, "bare_electron_affinity_eV": 0.06}, "fit": "4 cells of RbPrSe₂(0001) on 7 of TiS₂(0001), with [11-20] along [5-4-10], in 70.6 Å² and 132 atoms; the film is strained by +3.1% and +3.1% in the plane and −2.6% along its normal", "values": {"valence_offset_eV": 0.13, "conduction_offset_eV": 2.03, "work_of_separation_J_per_m2": 0.39, "shortest_distance_across_A": 3.26, "interface_dipole_eV": -3.57, "alignment": "between types I and II, as the two valence edges are nearly level"}, "standard_errors": {}, "definitions": {"valence_offset_eV": "The film's valence edge less the substrate's.", "conduction_offset_eV": "The film's conduction edge less the substrate's.", "work_of_separation_J_per_m2": "The energy to part the interface into two relaxed slabs, with the film still strained.", "shortest_distance_across_A": "The shortest distance between an atom of the substrate and one of the film.", "interface_dipole_eV": "How far joining raises the film's levels against the substrate's, from where a common vacuum level puts them."}, "search": ["the learned potential PET-MAD, with D3's dispersion, relaxed 32 placings, and has a work of separation of 0.61 J/m² for this one", "TiS₂ ends, before relaxing and in one cell of its face, in S, Ti at 1.4 Å, S at 2.8 Å", "RbPrSe₂(0001) is made neutral by a partly filled outer plane, and ends, before relaxing and in 2 cells of its face, in Rb, Se₂ at 2.3 Å", "the potential has no spin, and was given La in place of Pr"], "other_endings": [], "bonding": "shortest distance across 3.26 Å (Rb–S, the film's atom first); contacts within 1.17 times their covalent radii and 0.7 Å of both atoms' shortest: Rb–S 8.5 per nm² at 3.26–3.56 Å", "structure": {"cell_A": [[-1.706, 8.865, 0.0], [-6.824, -5.91, 0.0], [0.0, 0.0, 60.48]], "symbols": "S Ti S S Ti S S Ti S S Ti S S Ti S S Ti S S Ti S S Ti S S Ti S S Ti S S Ti S S Ti S S Ti S S Ti S S Ti S S Ti S S Ti S S Ti S S Ti S S Ti S S Ti S S Ti S S Ti S S Ti S S Ti S S Ti S S Ti S S Ti S Rb Se Se Pr Pr Se Se Rb Rb Se Se Pr Pr Se Se Rb Rb Se Se Pr Pr Se Se Rb Rb Se Se Pr Pr Se Se Rb Rb Se Se Pr Pr Se Se Rb Rb Se Se Pr Pr Se Se Rb", "substrate_atoms": 84, "positions_from_the_learned_potential_A": [[-3.41, -1.98, 7.5], [-5.12, -2.97, 8.91], [-5.12, -0.99, 10.31], [-3.41, -1.97, 13.22], [-5.12, -2.96, 14.63], [-5.12, -0.98, 16.04], [-3.41, -1.97, 18.95], [-5.12, -2.96, 20.36], [-5.12, -0.98, 21.76], [-3.41, -1.97, 24.67], [-5.11, -2.97, 26.05], [-5.1, -1.0, 27.47], [-5.12, 0.98, 7.5], [-6.83, -0.01, 8.91], [-6.83, 1.97, 10.31], [-5.12, 0.98, 13.22], [-6.82, -0.0, 14.63], [-6.82, 1.97, 16.04], [-5.12, 0.98, 18.95], [-6.82, -0.0, 20.36], [-6.82, 1.97, 21.76], [-5.12, 0.99, 24.68], [-6.82, -0.02, 26.05], [-6.83, 1.96, 27.52], [-1.71, 0.98, 7.5], [-3.42, -0.01, 8.91], [-3.41, 1.97, 10.31], [-1.71, 0.98, 13.22], [-3.41, -0.0, 14.63], [-3.41, 1.97, 16.04], [-1.71, 0.98, 18.95], [-3.41, -0.0, 20.36], [-3.41, 1.97, 21.76], [-1.71, 0.99, 24.67], [-3.4, 0.01, 26.06], [-3.41, 1.97, 27.51], [-3.41, 3.93, 7.5], [-5.12, 2.94, 8.91], [-5.12, 4.92, 10.31], [-3.41, 3.94, 13.22], [-5.12, 2.96, 14.63], [-5.12, 4.93, 16.04], [-3.41, 3.94, 18.95], [-5.12, 2.96, 20.36], [-5.12, 4.93, 21.76], [-3.43, 3.95, 24.68], [-5.1, 2.95, 26.09], [-5.12, 4.93, 27.51], [-6.83, 3.93, 7.5], [-1.71, 8.85, 8.91], [-6.83, -3.94, 10.31], [-6.82, 3.94, 13.22], [0.0, 0.0, 14.63], [-6.82, -3.94, 16.04], [-6.82, 3.94, 18.95], [0.0, 0.0, 20.36], [-6.82, -3.94, 21.76], [-6.83, 3.93, 24.68], [-0.02, 0.0, 26.08], [-6.85, -3.92, 27.48], [-6.83, -1.98, 7.5], [-1.71, 2.94, 8.91], [-1.71, 4.92, 10.31], [-6.82, -1.97, 13.22], [-1.71, 2.96, 14.63], [-1.71, 4.93, 16.04], [-6.82, -1.97, 18.95], [-1.71, 2.96, 20.36], [-1.71, 4.93, 21.76], [-6.83, -1.97, 24.66], [-1.74, 2.97, 26.06], [-1.71, 4.93, 27.5], [-1.71, 6.89, 7.5], [-3.42, 5.9, 8.91], [-1.71, -0.99, 10.31], [-1.71, 6.9, 13.22], [-3.41, 5.91, 14.63], [-1.71, -0.98, 16.04], [-1.71, 6.9, 18.95], [-3.41, 5.91, 20.36], [-1.71, -0.98, 21.76], [-1.71, 6.9, 24.68], [-3.41, 5.94, 26.09], [-1.71, -0.98, 27.5], [-6.29, -0.24, 52.98], [-3.76, 0.25, 50.97], [-7.16, -2.7, 51.01], [-2.08, 5.17, 49.45], [-4.58, -2.2, 49.4], [-6.32, -0.24, 47.85], [-2.05, -1.72, 47.85], [-7.17, -2.7, 45.55], [-3.76, 0.25, 45.55], [-4.61, -2.21, 43.25], [-2.05, 5.18, 43.25], [-2.05, -1.72, 41.69], [-6.32, -0.24, 41.69], [-7.17, -2.7, 40.13], [-3.76, 0.25, 40.13], [-2.05, 5.18, 37.84], [-4.61, -2.21, 37.84], [-6.28, -0.23, 35.66], [-2.08, -1.72, 35.64], [-3.73, 0.25, 33.94], [-7.19, -2.7, 34.06], [-2.04, 5.19, 32.6], [-4.67, -2.21, 32.49], [-6.53, -0.19, 30.28], [-5.44, -4.67, 52.98], [-4.61, 4.68, 50.97], [-8.01, 1.73, 51.01], [-1.23, 0.74, 49.45], [-5.44, 2.23, 49.4], [-5.47, -4.67, 47.85], [-2.91, 2.72, 47.85], [-8.02, 1.73, 45.55], [-4.61, 4.69, 45.55], [-5.46, 2.22, 43.25], [-1.2, 0.75, 43.25], [-2.9, 2.72, 41.69], [-5.46, -4.67, 41.69], [-8.03, 1.73, 40.13], [-4.61, 4.69, 40.13], [-1.2, 0.75, 37.84], [-5.47, 2.22, 37.84], [-5.44, -4.66, 35.67], [-2.94, 2.71, 35.63], [-4.6, 4.69, 33.97], [-8.04, 1.73, 34.07], [-1.14, 0.75, 32.57], [-5.51, 2.21, 32.51], [-7.11, 4.17, 30.27]], "relaxed_positions_A": [[-3.41, -1.98, 7.5], [-5.12, -2.97, 8.91], [-5.12, -0.99, 10.31], [-3.41, -1.97, 13.22], [-5.12, -2.96, 14.63], [-5.12, -0.98, 16.04], [-3.41, -1.97, 18.95], [-5.12, -2.96, 20.36], [-5.12, -0.98, 21.76], [-3.41, -1.96, 24.68], [-5.11, -2.97, 26.04], [-5.11, -1.0, 27.48], [-5.12, 0.98, 7.5], [-6.83, -0.01, 8.91], [-6.83, 1.97, 10.31], [-5.12, 0.98, 13.22], [-6.82, 0.0, 14.63], [-6.82, 1.97, 16.04], [-5.12, 0.98, 18.95], [-6.82, 0.0, 20.36], [-6.82, 1.97, 21.76], [-5.12, 1.0, 24.69], [-6.83, -0.01, 26.06], [-6.83, 1.96, 27.52], [-1.71, 0.98, 7.5], [-3.42, -0.01, 8.91], [-3.41, 1.97, 10.31], [-1.71, 0.98, 13.22], [-3.41, 0.0, 14.63], [-3.41, 1.97, 16.04], [-1.71, 0.98, 18.95], [-3.41, 0.0, 20.36], [-3.41, 1.97, 21.76], [-1.71, 0.99, 24.68], [-3.41, 0.01, 26.08], [-3.41, 1.97, 27.51], [-3.41, 3.93, 7.5], [-5.12, 2.94, 8.91], [-5.12, 4.92, 10.31], [-3.41, 3.94, 13.22], [-5.12, 2.96, 14.63], [-5.12, 4.93, 16.04], [-3.41, 3.94, 18.95], [-5.12, 2.96, 20.36], [-5.12, 4.93, 21.76], [-3.42, 3.96, 24.69], [-5.11, 2.95, 26.09], [-5.12, 4.93, 27.51], [-6.83, 3.93, 7.5], [-1.71, 8.85, 8.91], [-6.83, -3.94, 10.31], [-6.82, 3.94, 13.22], [0.0, 0.0, 14.63], [-6.82, -3.94, 16.04], [-6.82, 3.94, 18.95], [0.0, 0.0, 20.36], [-6.82, -3.94, 21.76], [-6.83, 3.93, 24.68], [-0.02, -0.0, 26.08], [-6.84, -3.93, 27.48], [-6.83, -1.98, 7.5], [-1.71, 2.94, 8.91], [-1.71, 4.92, 10.31], [-6.82, -1.97, 13.22], [-1.71, 2.96, 14.63], [-1.71, 4.93, 16.04], [-6.82, -1.97, 18.95], [-1.71, 2.96, 20.36], [-1.71, 4.93, 21.76], [-6.84, -1.96, 24.67], [-1.73, 2.96, 26.07], [-1.7, 4.92, 27.51], [-1.71, 6.89, 7.5], [-3.42, 5.9, 8.91], [-1.71, -0.99, 10.31], [-1.71, 6.9, 13.22], [-3.41, 5.91, 14.63], [-1.71, -0.98, 16.04], [-1.71, 6.9, 18.95], [-3.41, 5.91, 20.36], [-1.71, -0.98, 21.76], [-1.71, 6.9, 24.69], [-3.41, 5.93, 26.1], [-1.71, -0.98, 27.51], [-6.3, -0.24, 53.04], [-3.77, 0.25, 51.03], [-7.17, -2.7, 51.07], [-2.1, 5.17, 49.51], [-4.6, -2.2, 49.46], [-6.33, -0.24, 47.91], [-2.07, -1.72, 47.91], [-7.19, -2.7, 45.61], [-3.77, 0.25, 45.61], [-4.62, -2.21, 43.31], [-2.06, 5.18, 43.31], [-2.07, -1.72, 41.75], [-6.33, -0.24, 41.75], [-7.19, -2.7, 40.19], [-3.77, 0.25, 40.19], [-2.07, 5.18, 37.89], [-4.63, -2.21, 37.89], [-6.3, -0.24, 35.62], [-2.09, -1.72, 35.62], [-3.74, 0.26, 33.97], [-7.19, -2.7, 34.06], [-2.05, 5.19, 32.58], [-4.66, -2.2, 32.5], [-6.49, -0.2, 30.32], [-5.45, -4.67, 53.04], [-4.63, 4.68, 51.03], [-8.02, 1.73, 51.07], [-1.24, 0.74, 49.51], [-5.45, 2.23, 49.46], [-5.48, -4.67, 47.91], [-2.92, 2.72, 47.91], [-8.04, 1.73, 45.61], [-4.63, 4.69, 45.61], [-5.48, 2.22, 43.31], [-1.21, 0.74, 43.31], [-2.92, 2.72, 41.75], [-5.48, -4.67, 41.75], [-8.04, 1.73, 40.19], [-4.63, 4.69, 40.19], [-1.21, 0.75, 37.89], [-5.48, 2.22, 37.89], [-5.46, -4.66, 35.63], [-2.94, 2.71, 35.61], [-4.61, 4.7, 34.0], [-8.05, 1.74, 34.08], [-1.15, 0.75, 32.54], [-5.51, 2.21, 32.52], [-7.07, 4.17, 30.3]], "largest_force_eV_per_A": 0.008}, "notes_on_the_results": {"warnings": ["In the slab of RbPrSe₂, the elements' potentials have shifted from the bulk's by amounts that differ by 0.26 eV, and their mean places its edges.", "RbPrSe₂'s bare levels, and so the dipole, are those of its partly filled plane, and may be far from a real surface's. So may the line-up, where the crystals hardly bond.", "The joined cell has next to no gap in r²SCAN, so the offsets depend on how the states there are filled."]}, "run_times": ["structure search with the learned potential PET-MAD and D3 (132 atoms): 109 s on 16 vCPUs (AMD EPYC).", "r²SCAN+rVV10 potentials and edges of a bulk crystal in our DFT code, 2 runs (3 to 4 atoms): 6 to 9 s each on 16 vCPUs (AMD EPYC, Intel Xeon).", "HSE06 band edges of a bulk crystal in our DFT code (3 atoms): 12 s on 16 vCPUs (Intel Xeon).", "HSE06 band edges of a bulk crystal in our DFT code (4 atoms): 21 s on 16 vCPUs (AMD EPYC).", "r²SCAN+rVV10 relaxation of a slab in our DFT code, 3 runs (48 to 132 atoms): 25 to 734 s each on 16 vCPUs (AMD EPYC, Intel Xeon).", "r²SCAN+rVV10 single point of a slab in our DFT code, 3 runs (48 to 132 atoms): 56 to 859 s each on 16 vCPUs (AMD EPYC, Intel Xeon)."]}